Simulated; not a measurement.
{"material": "Pm-3n Nb₃Sn(110) on Pnma GdAlO₃(001)", "family": "metals on semiconductors and insulators", "design": {"substrate": "GdAlO3", "film": "Nb3Sn", "fit": 1}, "method": "One abrupt interface between two stoichiometric slabs in vacuum, at 0 K, with the film strained to the substrate. Indices are on the axes of each space group's standard setting. Each crystal was relaxed beforehand in r²SCAN+rVV10 in VASP. The learned potential PET-MAD ranked its faces and endings, and with D3 chose the arrangement, and but for magnetic metals and some other magnets set the film's thinning and inner displacements and each slab's far face, which DFT holds as they are. r²SCAN+rVV10 in our DFT code (PAW, 480 eV, dipole correction) relaxed up to 6 Å on each side of the interface, and the same atoms of each slab alone, for up to three pairs of endings. The values are those of the pair with the highest work of separation less the cost of its two cuts, which is the potential's less what the bare slabs gain in DFT. Band edges are those of the unstrained bulk crystals in HSE06, plus any spin–orbit shift from r²SCAN in VASP, lined up by the atoms' potentials in each slab's middle, and followed to the interface along any field there.", "check_against_measurements": {"summary": "The barriers were compared with published measurements on 249 pairs, whatever face was measured and with a pair's two barriers related by its measured gap, and were 0.45 eV off for electrons and 0.53 for holes (root mean square), with the largest misses on wide gaps. Their differences between two substrates under one metal beat predicting none, though for electrons only narrowly without the gaps of over 5 eV, but those between two metals on one substrate didn't: they were 0.44 eV off against 0.38, though 70% of those measured at 0.2 eV or more had the right sign. The works were compared with those of 62 pairs, mostly from liquid drops on ceramics or glass and then raised by 28% (the median by which the solid metals' calculated surface energies exceed their liquids' measured surface tensions), and were 0.76 J/m² too high on average, most of all on nitrides, SiC and diamond, and their differences were worse than predicting none (1.04 against 0.54 J/m²). The dipole is unchecked. Where two metals' barriers were calculated to differ by 0.65 eV or more, the measured difference was typically a third of that, so a ranking of metals is the calculation's, and may not hold in real contacts. The 25 electron barriers that were calculated at 0.6 eV or less, with 1.5 eV or more for holes, were 0.5 eV too low on average. About a fifth of the library was added after this comparison: most of its magnets, ordered alloys and semimetals, every crystal of over 24 atoms, and those with Pr, Nd or a noble gas. Eleven electron barriers with those metals, seven of them Cr's, were then 0.77 eV off, or 0.43 without Cr on BN, which was 2.2 eV too low. Three more were stopped unfinished.", "properties": {"electron barrier": {"bar": "missed, with an error in a change of substrate of 0.63 eV, against a bar of 0.40 and 1.31 for predicting no change", "least_change_taken_as_resolved": "0.65 eV"}, "hole barrier": {"bar": "missed, with an error in a change of substrate of 0.80 eV, against a bar of 0.40 and 1.71 for predicting no change", "least_change_taken_as_resolved": "0.8 eV"}}, "failed": {"a barrier's change between two metals on one substrate": "an error of 0.44 eV, against a bar of 0.40 and 0.38 for predicting no change", "work of separation": "an error in a change of 1.04 J/m², against a bar of 0.45 and 0.54 for predicting no change"}}, "known_limit": "Against measurements of liquid metals on crystals with a gap, this method's works of separation did worse than predicting no change. They are those of ideal, clean faces, and can be many times the measured ones, above all on diamond, SiC and nitrides. Where our DFT code holds a lanthanide's 4f shell in the core, it uses pslibrary's PAW files with an added f projector. That projector was set by agreement with VASP, so a repeat in VASP isn't wholly independent.", "warnings": ["The 4f electrons of Gd are held in the core, as for a trivalent atom, by pslibrary's PAW files with an added f projector that was set by agreement with VASP.", "Nothing tests how far the two crystals would react in time, or whether this interface could be grown. Other faces, endings or oxygen contents can give very different values."], "substrate": {"formula": "GdAlO3", "space_group": "Pnma", "lattice_lengths_A": [5.278, 7.403, 5.214], "face": "(001)", "cells_in_the_ending": 1, "outer_planes_before_relaxing": "O₂, O at 0.7 Å, Gd₂Al₂ at 1.1 Å, O at 1.5 Å", "on_the_relaxed_bare_face": "each element's outermost atom lies at a depth of 0.0 Å for O, 0.8 Å for Gd and 1.0 Å for Al", "hse06_gap_eV": 6.84, "r2scan_rvv10_gap_without_spin_orbit_coupling_eV": 5.81, "spin_orbit_coupling_included": true, "bare_ionisation_energy_eV": 7.66, "bare_electron_affinity_eV": 0.83}, "film": {"formula": "Nb3Sn", "space_group": "Pm-3n", "lattice_lengths_A": [5.291, 5.291, 5.291], "face": "(110)", "cells_in_the_ending": 1, "outer_planes_before_relaxing": "Nb₂, Nb₂ at 0.9 Å, Nb₂ at 1.9 Å, Sn₂ at 2.8 Å", "on_the_relaxed_bare_face": "each element's outermost atom lies at a depth of 0.0 Å for Nb and 2.7 Å for Sn", "note": "The lattice lengths are the unstrained crystal's, and the bare levels the strained film's.", "bare_work_function_eV": 3.75}, "fit": "1 cell of Nb₃Sn(110) on 1 of GdAlO₃(001), with [001] along [100], in 39.1 Å² and 102 atoms; the film is strained by −0.2% and −1.1% in the plane and +0.8% along its normal", "values": {"electron_barrier_eV": 2.64, "hole_barrier_eV": 4.19, "work_of_separation_J_per_m2": 2.4, "shortest_distance_across_A": 2.01, "interface_dipole_eV": 0.28}, "standard_errors": {}, "definitions": {"electron_barrier_eV": "The substrate's conduction edge less the Fermi level.", "hole_barrier_eV": "The Fermi level less the substrate's valence edge.", "work_of_separation_J_per_m2": "The energy to part the interface into two relaxed slabs, with the film still strained.", "shortest_distance_across_A": "The shortest distance between an atom of the substrate and one of the film.", "interface_dipole_eV": "How far joining raises the film's levels against the substrate's, from where a common vacuum level puts them."}, "search": ["the learned potential PET-MAD, with D3's dispersion, relaxed 56 placings of 6 pairs of endings, and has a work of separation of 2.54 J/m² for this one", "GdAlO₃ ends, before relaxing and in one cell of its face, in O₂, O at 0.7 Å, Gd₂Al₂ at 1.1 Å, O at 1.5 Å", "Nb₃Sn ends, before relaxing and in one cell of its face, in Nb₂, Nb₂ at 0.9 Å, Nb₂ at 1.9 Å, Sn₂ at 2.8 Å", "the potential has no spin, and was given Y in place of Gd"], "other_endings": ["in the same DFT with GdAlO₃ ending in O, O at 0.4 Å, O at 1.1 Å, Gd₂Al₂ at 1.5 Å (the cut goes through a plane of O₂, and leaves it partly filled, with O), which ranks 0.12 J/m² behind: electron barrier 2.39 eV, hole barrier 4.45 eV, dipole +0.09 eV and work of separation 2.43 J/m², with a bare ionisation energy of 8.11 eV for GdAlO₃ and Nb–O nearest across (its joined cell's furthest atom, of O, moved 0.54 Å)", "in the same DFT with Nb₃Sn ending in Sn, Nb₂ at 0.9 Å, Nb₂ at 1.9 Å, Nb₂ at 2.8 Å (the cut goes through a plane of Sn₂, and leaves it partly filled, with Sn), which ranks 0.77 J/m² behind: electron barrier 2.79 eV, hole barrier 4.05 eV, dipole +0.93 eV and work of separation 1.67 J/m², with a bare work function of 4.55 eV for Nb₃Sn and Nb–O nearest across (its joined cell's furthest atom, of Sn, moved 0.67 Å)"], "bonding": "shortest distance across 2.01 Å (Nb–O, the film's atom first); contacts within 1.17 times their covalent radii and 0.7 Å of both atoms' shortest: Nb–O 7.7 per nm² at 2.01–2.14 Å, Nb–Gd 5.1 per nm² at 3.81–3.85 Å", "structure": {"cell_A": [[5.278, 0.0, 0.0], [0.0, 7.403, 0.0], [0.0, 0.0, 46.08]], "symbols": "O O O Gd Al Al Gd O O O O O O Gd Al Al Gd O O O O O O Gd Al Al Gd O O O O O O Gd Al Al Gd O O O O O O Gd Al Al Gd O O O O O O Gd Al Al Gd O O O O O O Gd Al Al Gd O O O Sn Sn Nb Nb Nb Nb Nb Nb Sn Sn Nb Nb Nb Nb Nb Nb Sn Sn Nb Nb Nb Nb Nb Nb Sn Sn Nb Nb Nb Nb Nb Nb", "substrate_atoms": 70, "positions_from_the_learned_potential_A": [[1.69, 3.58, 6.59], [1.69, 0.13, 6.59], [5.28, 5.55, 7.13], [2.72, 1.85, 7.43], [0.14, 7.35, 7.56], [0.14, 3.75, 7.56], [2.41, 5.55, 7.39], [5.06, 1.85, 7.64], [3.75, 3.98, 8.52], [3.76, 7.12, 8.52], [1.06, 3.98, 9.11], [1.07, 7.12, 9.11], [2.49, 1.85, 9.64], [4.99, 5.55, 10.0], [2.64, 0.0, 10.07], [2.64, 3.7, 10.07], [0.23, 1.85, 10.14], [2.77, 5.55, 10.49], [4.16, 3.37, 11.16], [4.16, 0.33, 11.16], [1.55, 3.38, 11.6], [1.55, 0.32, 11.6], [0.08, 5.55, 12.27], [2.85, 1.85, 12.61], [0.0, 0.0, 12.66], [0.0, 3.7, 12.66], [2.42, 5.55, 12.71], [5.2, 1.85, 13.06], [3.77, 4.0, 13.78], [3.77, 7.1, 13.78], [1.13, 4.0, 14.15], [1.13, 7.1, 14.15], [2.56, 1.85, 14.87], [5.06, 5.55, 15.22], [2.64, 0.0, 15.27], [2.64, 3.7, 15.27], [0.22, 1.85, 15.32], [2.72, 5.55, 15.67], [4.15, 3.4, 16.39], [4.15, 0.3, 16.39], [1.51, 3.4, 16.76], [1.51, 0.3, 16.76], [0.08, 5.55, 17.48], [2.85, 1.85, 17.83], [0.0, 0.0, 17.88], [0.0, 3.7, 17.88], [2.42, 5.55, 17.93], [5.2, 1.85, 18.27], [3.73, 4.01, 18.95], [3.74, 7.09, 18.97], [1.11, 4.01, 19.4], [1.1, 7.1, 19.41], [2.51, 1.84, 20.05], [5.02, 5.54, 20.36], [2.66, 0.02, 20.48], [2.65, 3.68, 20.49], [0.26, 1.85, 20.5], [2.75, 5.56, 20.86], [4.23, 3.4, 21.45], [4.21, 0.3, 21.52], [1.55, 3.36, 22.04], [1.56, 0.3, 22.1], [0.16, 5.55, 22.65], [2.82, 1.82, 23.29], [5.24, 7.38, 23.03], [5.22, 3.73, 22.97], [2.44, 5.63, 23.06], [5.18, 1.89, 23.49], [3.63, 3.92, 23.91], [3.74, 7.16, 24.04], [0.04, 4.94, 39.48], [2.67, 1.21, 39.49], [2.68, 5.75, 38.57], [0.03, 0.4, 38.57], [1.36, 3.07, 37.61], [4.0, 3.07, 37.62], [2.67, 0.24, 36.73], [0.04, 5.91, 36.72], [0.04, 1.23, 35.74], [2.68, 4.91, 35.74], [2.68, 2.13, 34.84], [0.04, 4.01, 34.84], [1.36, 6.77, 33.89], [4.0, 6.77, 33.89], [2.68, 4.0, 32.95], [0.04, 2.13, 32.95], [0.04, 4.92, 32.0], [2.68, 1.22, 32.0], [2.68, 5.84, 31.05], [0.04, 0.3, 31.05], [1.36, 3.07, 30.13], [4.0, 3.06, 30.13], [2.66, 0.31, 29.18], [0.05, 5.82, 29.16], [0.04, 1.21, 28.3], [2.69, 4.94, 28.31], [2.74, 2.11, 27.19], [0.02, 3.99, 27.22], [1.29, 6.73, 26.46], [3.89, 6.88, 26.09], [2.58, 4.05, 25.64], [0.34, 1.96, 25.54]], "relaxed_positions_A": [[1.69, 3.58, 6.59], [1.69, 0.13, 6.59], [5.28, 5.55, 7.13], [2.72, 1.85, 7.43], [0.14, 7.35, 7.56], [0.14, 3.75, 7.56], [2.41, 5.55, 7.39], [5.06, 1.85, 7.64], [3.75, 3.98, 8.52], [3.76, 7.12, 8.52], [1.06, 3.98, 9.11], [1.07, 7.12, 9.11], [2.49, 1.85, 9.64], [4.99, 5.55, 10.0], [2.64, 0.0, 10.07], [2.64, 3.7, 10.07], [0.23, 1.85, 10.14], [2.77, 5.55, 10.49], [4.16, 3.37, 11.16], [4.16, 0.33, 11.16], [1.55, 3.38, 11.6], [1.55, 0.32, 11.6], [0.08, 5.55, 12.27], [2.85, 1.85, 12.61], [0.0, 0.0, 12.66], [0.0, 3.7, 12.66], [2.42, 5.55, 12.71], [5.2, 1.85, 13.06], [3.77, 4.0, 13.78], [3.77, 7.1, 13.78], [1.13, 4.0, 14.15], [1.13, 7.1, 14.15], [2.56, 1.85, 14.87], [5.06, 5.55, 15.22], [2.64, 0.0, 15.27], [2.64, 3.7, 15.27], [0.22, 1.85, 15.32], [2.72, 5.55, 15.67], [4.15, 3.4, 16.39], [4.15, 0.3, 16.39], [1.51, 3.4, 16.76], [1.51, 0.3, 16.76], [0.08, 5.55, 17.48], [2.85, 1.85, 17.83], [0.0, 0.0, 17.88], [0.0, 3.7, 17.88], [2.42, 5.55, 17.93], [5.2, 1.85, 18.27], [3.75, 4.0, 18.96], [3.77, 7.11, 18.99], [1.13, 3.99, 19.38], [1.13, 7.11, 19.39], [2.54, 1.84, 20.09], [5.05, 5.54, 20.4], [2.66, 0.02, 20.5], [2.64, 3.68, 20.51], [0.24, 1.83, 20.52], [2.72, 5.55, 20.86], [4.23, 3.44, 21.44], [4.18, 0.26, 21.59], [1.53, 3.39, 22.06], [1.53, 0.28, 22.08], [0.14, 5.53, 22.76], [2.7, 1.78, 23.43], [5.23, 7.39, 23.08], [5.17, 3.7, 22.95], [2.44, 5.64, 23.1], [5.27, 1.9, 23.55], [3.61, 3.85, 23.9], [3.77, 7.2, 24.15], [-0.03, 4.92, 39.63], [2.6, 1.18, 39.63], [2.61, 5.73, 38.71], [-0.04, 0.37, 38.71], [1.28, 3.05, 37.76], [3.93, 3.04, 37.76], [2.6, 0.21, 36.87], [-0.04, 5.88, 36.86], [-0.03, 1.2, 35.88], [2.61, 4.89, 35.88], [2.61, 2.1, 34.98], [-0.03, 3.99, 34.98], [1.29, 6.74, 34.03], [3.93, 6.74, 34.03], [2.61, 3.98, 33.1], [-0.03, 2.11, 33.1], [-0.03, 4.89, 32.14], [2.61, 1.19, 32.14], [2.61, 5.81, 31.19], [-0.03, 0.27, 31.19], [1.3, 3.04, 30.25], [3.95, 3.02, 30.31], [2.59, 0.29, 29.35], [0.01, 5.77, 29.36], [-0.05, 1.15, 28.43], [2.66, 4.92, 28.46], [2.64, 2.1, 27.27], [0.04, 3.92, 27.34], [1.22, 6.67, 26.56], [3.83, 6.78, 26.19], [2.97, 4.14, 25.79], [0.24, 1.8, 25.67]], "largest_force_eV_per_A": 0.068}, "run_times": ["structure search with the learned potential PET-MAD and D3 (102 atoms): 456 s on 16 vCPUs (AMD EPYC).", "r²SCAN+rVV10 potentials and edges of a bulk crystal in our DFT code (20 atoms): 5 s on 16 vCPUs (AMD EPYC).", "HSE06 band edges of a bulk crystal in our DFT code (20 atoms): 28 s on 16 vCPUs (AMD EPYC).", "r²SCAN+rVV10 relaxation of a slab in our DFT code, 5 runs (70 to 102 atoms): 164 to 1,415 s each on 16 vCPUs (AMD EPYC, Intel Xeon).", "r²SCAN+rVV10 single point of a slab in our DFT code, 5 runs (70 to 102 atoms): 97 to 887 s each on 16 vCPUs (AMD EPYC, Intel Xeon).", "r²SCAN+rVV10 relaxation of a slab in our DFT code, 2 runs (32 atoms): 54 to 60 s each on 16 vCPUs (Intel Xeon).", "r²SCAN+rVV10 single point of a slab in our DFT code, 2 runs (32 atoms): 41 to 61 s each on 16 vCPUs (Intel Xeon)."]}